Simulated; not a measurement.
{"material": "P4/nmm SnO(001) on Pna2₁ BiInO₃(110)", "family": "junctions of semiconductors and insulators", "design": {"substrate": "BiInO3", "film": "SnO", "fit": 1}, "method": "One abrupt interface between two stoichiometric slabs in vacuum, at 0 K, with the film strained to the substrate. Indices are on the axes of each space group's standard setting. Each crystal was relaxed beforehand in r²SCAN+rVV10 in VASP. The learned potential PET-MAD ranked its faces and endings, and with D3 chose the arrangement, and but for magnetic metals and some other magnets set the film's thinning and inner displacements and each slab's far face, which DFT holds as they are. r²SCAN+rVV10 in our DFT code (PAW, 480 eV, dipole correction) relaxed up to 6 Å on each side of the interface, and the same atoms of each slab alone, for up to three pairs of endings. The values are those of the pair with the highest work of separation less the cost of its two cuts, which is the potential's less what the bare slabs gain in DFT. Band edges are those of the unstrained bulk crystals in HSE06, plus any spin–orbit shift, lined up by the atoms' potentials in each slab's middle, and followed to the interface along any field there. The spin–orbit shifts of BiInO₃ and SnO are HSE06's own, on that build. They're how far the whole zone's edges move, against the mean potential, when the coupling is turned on.", "check_against_measurements": {"summary": "The valence offsets were compared with published measurements on 103 pairs, whatever face was measured, and the conduction offsets on 40, many of them derived from measured gaps. They were 0.91 and 0.93 eV off (root mean square). Half of the valence offsets were within 0.38 eV, but 19 missed by over 1 eV, and the worst by 3.9 eV. Sorted afterwards, those with a face that is said to be made neutral by a partly filled plane, or with a warning of a field, did no better than predicting no change, and those with a gap of over 6 eV were about 1.2 eV off. The work and the dipole are unchecked. About a fifth of the library was added after this comparison: most of its magnets, ordered alloys and semimetals, every crystal of over 24 atoms, and those with Pr, Nd or a noble gas.", "properties": {"valence offset": {"bar": "missed, with a mean error in a change of 0.92 eV, against a bar of 0.35 and 1.76 for predicting no change", "least_change_taken_as_resolved": "0.95 eV"}, "conduction offset": {"bar": "missed, with a mean error in a change of 0.70 eV, against a bar of 0.35 and 1.42 for predicting no change", "least_change_taken_as_resolved": "0.95 eV"}}}, "warnings": ["Nothing tests how far the two crystals would react in time, or whether this interface could be grown. Other faces, endings or oxygen contents can give very different values."], "caution": "Some of these results are doubtful; see the notes after them.", "substrate": {"formula": "BiInO3", "space_group": "Pna2_1", "lattice_lengths_A": [5.972, 5.618, 8.322], "face": "(110)", "cells_in_the_ending": 1, "outer_planes_before_relaxing": "Bi₂O₂, O₂ at 1.4 Å, O₂ at 1.7 Å, In₄O at 2.1 Å (the cut goes through a plane of Bi₄O₄, and leaves it partly filled, with Bi₂O₂)", "on_the_relaxed_bare_face": "each element's outermost atom lies at a depth of 0.0 Å for O, 0.0 Å for Bi and 1.9 Å for In", "hse06_gap_eV": 3.68, "r2scan_rvv10_gap_without_spin_orbit_coupling_eV": 3.42, "spin_orbit_coupling_included": true, "bare_ionisation_energy_eV": 5.93, "bare_electron_affinity_eV": 2.26}, "film": {"formula": "SnO", "space_group": "P4/nmm", "lattice_lengths_A": [3.797, 3.797, 4.771], "face": "(001)", "cells_in_the_ending": 1, "outer_planes_before_relaxing": "Sn, O₂ at 1.2 Å, Sn at 2.3 Å", "on_the_relaxed_bare_face": "each element's outermost atom lies at a depth of 0.0 Å for Sn and 1.2 Å for O", "note": "The lattice lengths are the unstrained crystal's, and the bare levels the strained film's.", "hse06_gap_eV": 0.24, "r2scan_rvv10_gap_without_spin_orbit_coupling_eV": -0.01, "spin_orbit_coupling_included": true, "bare_ionisation_energy_eV": 4.39, "bare_electron_affinity_eV": 4.15}, "fit": "5 cells of SnO(001) on 1 of BiInO₃(110), with [2-10] along [1-10], in 68.2 Å² and 200 atoms; the film is strained by −2.0% and −3.4% in the plane and +2.2% along its normal", "values": {"valence_offset_eV": 1.37, "conduction_offset_eV": -2.07, "work_of_separation_J_per_m2": 0.24, "shortest_distance_across_A": 3.36, "interface_dipole_eV": -0.17, "alignment": "straddling (type I), with the lower conduction edge in SnO and the higher valence edge in SnO"}, "standard_errors": {}, "definitions": {"valence_offset_eV": "The film's valence edge less the substrate's.", "conduction_offset_eV": "The film's conduction edge less the substrate's.", "work_of_separation_J_per_m2": "The energy to part the interface into two relaxed slabs, with the film still strained.", "shortest_distance_across_A": "The shortest distance between an atom of the substrate and one of the film.", "interface_dipole_eV": "How far joining raises the film's levels against the substrate's, from where a common vacuum level puts them."}, "search": ["the learned potential PET-MAD, with D3's dispersion, relaxed 48 placings of 3 pairs of endings, and has a work of separation of 0.23 J/m² for this one", "BiInO₃ ends, before relaxing and in one cell of its face, in Bi₂O₂, O₂ at 1.4 Å, O₂ at 1.7 Å, In₄O at 2.1 Å (the cut goes through a plane of Bi₄O₄, and leaves it partly filled, with Bi₂O₂)", "SnO ends, before relaxing and in one cell of its face, in Sn, O₂ at 1.2 Å, Sn at 2.3 Å"], "other_endings": ["in the same DFT with BiInO₃ ending in BiO₂, Bi at 0.5 Å, O₂ at 1.6 Å, O₂ at 1.9 Å (the cut goes through a plane of Bi₂O₄, and leaves it partly filled, with BiO₂), which ranks 0.06 J/m² behind: valence offset +1.71 eV, conduction offset −1.74 eV, dipole −0.05 eV and work of separation 0.21 J/m², with a bare ionisation energy of 6.15 eV for BiInO₃ and Sn–Bi nearest across (its joined cell's furthest atom, of O, moved 0.65 Å; less sure, for next to no gap in the joined cell)", "in the same DFT with BiInO₃ ending in another arrangement of the same planes, which ranks 0.06 J/m² behind: valence offset +1.82 eV, conduction offset −1.62 eV, dipole −0.03 eV and work of separation 0.29 J/m², with a bare ionisation energy of 6.25 eV for BiInO₃ and Sn–O nearest across (its joined cell's furthest atom, of O, moved 0.32 Å; less sure, for next to no gap in the joined cell)"], "bonding": "shortest distance across 3.36 Å (Sn–Bi, the film's atom first); contacts within 1.17 times their covalent radii and 0.7 Å of both atoms' shortest: none", "structure": {"cell_A": [[8.199, 0.0, 0.0], [0.0, 8.322, 0.0], [0.0, 0.0, 60.48]], "symbols": "O O Bi Bi O O O O In In In In O O O O Bi Bi O O O O Bi Bi O O O O In In In In O O O O Bi Bi O O O O Bi Bi O O O O In In In In O O O O Bi Bi O O O O Bi Bi O O O O In In In In O O O O Bi Bi O O O O Bi Bi O O O O In In In In O O O O Bi Bi O O Sn O O Sn Sn O O Sn Sn O O Sn Sn O O Sn Sn O O Sn Sn O O Sn Sn O O Sn Sn O O Sn Sn O O Sn Sn O O Sn Sn O O Sn Sn O O Sn Sn O O Sn Sn O O Sn Sn O O Sn Sn O O Sn Sn O O Sn Sn O O Sn Sn O O Sn Sn O O Sn Sn O O Sn Sn O O Sn Sn O O Sn Sn O O Sn Sn O O Sn", "substrate_atoms": 100, "positions_from_the_learned_potential_A": [[3.09, 5.42, 7.51], [2.35, 2.66, 7.69], [1.26, 4.36, 7.52], [4.95, 4.16, 7.82], [5.38, 6.03, 8.73], [7.08, 3.83, 8.73], [5.21, 1.3, 9.27], [2.62, 8.1, 9.52], [3.25, 6.17, 9.48], [7.19, 1.91, 9.58], [7.24, 5.92, 9.64], [3.1, 1.83, 9.43], [3.98, 3.89, 9.72], [1.12, 5.33, 9.51], [7.49, 8.0, 10.09], [0.99, 1.92, 10.26], [1.2, 8.31, 11.25], [5.25, 0.14, 11.24], [6.73, 5.25, 11.58], [6.45, 1.98, 11.61], [3.69, 6.0, 11.57], [3.46, 1.42, 11.62], [4.79, 4.1, 11.84], [0.74, 4.08, 11.97], [0.89, 6.05, 12.89], [2.62, 3.88, 13.08], [0.85, 1.2, 13.23], [6.38, 8.03, 13.36], [7.02, 6.02, 13.63], [2.92, 1.86, 13.64], [2.93, 6.02, 13.64], [7.02, 1.86, 13.64], [7.67, 3.87, 13.91], [4.99, 5.37, 14.04], [3.16, 8.03, 14.3], [4.95, 1.94, 14.36], [5.1, 8.31, 15.44], [1.01, 8.31, 15.45], [2.39, 5.37, 15.64], [2.08, 1.94, 15.66], [7.62, 6.1, 15.7], [7.3, 1.2, 15.73], [0.49, 4.15, 15.92], [4.6, 4.15, 15.93], [4.75, 6.1, 17.01], [6.54, 3.87, 17.07], [4.7, 1.2, 17.32], [2.03, 8.03, 17.45], [2.67, 6.02, 17.73], [6.77, 1.86, 17.73], [6.78, 6.02, 17.73], [2.67, 1.86, 17.73], [3.32, 3.87, 18.01], [0.64, 5.37, 18.14], [7.01, 8.03, 18.39], [0.6, 1.94, 18.45], [0.75, 8.31, 19.53], [4.86, 8.31, 19.54], [6.24, 5.37, 19.73], [5.93, 1.94, 19.76], [3.27, 6.1, 19.79], [2.95, 1.2, 19.82], [4.34, 4.15, 20.01], [0.25, 4.15, 20.02], [0.4, 6.1, 21.1], [2.19, 3.87, 21.16], [0.35, 1.2, 21.41], [5.88, 8.03, 21.54], [6.52, 6.02, 21.82], [2.42, 1.86, 21.82], [2.43, 6.02, 21.82], [6.52, 1.86, 21.82], [7.17, 3.87, 22.1], [4.49, 5.37, 22.23], [2.71, 8.04, 22.4], [4.45, 1.89, 22.57], [4.61, 8.26, 23.53], [0.56, 8.26, 23.61], [1.88, 5.56, 23.83], [1.63, 1.86, 23.87], [7.1, 6.14, 23.85], [6.81, 1.1, 23.87], [0.1, 4.29, 24.21], [4.16, 4.15, 24.22], [4.36, 6.09, 25.22], [6.06, 3.84, 25.39], [4.24, 1.17, 25.83], [1.41, 8.05, 25.7], [2.24, 5.99, 26.01], [6.32, 1.75, 25.82], [6.37, 6.07, 25.88], [2.11, 1.99, 25.95], [2.73, 3.93, 25.93], [0.14, 5.45, 26.21], [6.49, 7.99, 26.72], [8.18, 1.87, 26.72], [0.41, 8.31, 27.63], [4.08, 0.15, 27.89], [2.89, 6.8, 27.79], [2.29, 1.29, 27.94], [5.39, 0.63, 52.97], [4.57, 7.29, 51.78], [3.75, 1.47, 51.77], [2.93, 8.12, 50.59], [5.39, 0.64, 47.98], [4.57, 7.3, 46.8], [3.75, 1.47, 46.78], [2.93, 8.13, 45.61], [5.39, 0.64, 43.1], [4.57, 7.3, 41.92], [3.75, 1.47, 41.9], [2.93, 8.13, 40.73], [5.39, 0.64, 38.22], [4.57, 7.3, 37.04], [3.75, 1.47, 37.03], [2.93, 8.13, 35.85], [5.41, 0.66, 33.29], [4.58, 7.29, 32.15], [3.75, 1.48, 32.12], [2.94, 8.13, 30.97], [7.03, 3.96, 52.97], [6.21, 2.3, 51.78], [5.39, 4.79, 51.77], [4.57, 3.13, 50.59], [7.03, 3.97, 47.98], [6.21, 2.31, 46.8], [5.39, 4.8, 46.78], [4.57, 3.14, 45.61], [7.03, 3.97, 43.1], [6.21, 2.31, 41.92], [5.39, 4.8, 41.9], [4.57, 3.14, 40.73], [7.03, 3.97, 38.22], [6.21, 2.31, 37.04], [5.39, 4.8, 37.03], [4.57, 3.14, 35.85], [7.03, 3.99, 33.17], [6.2, 2.3, 32.05], [5.38, 4.79, 31.97], [4.56, 3.1, 30.82], [2.11, 2.3, 52.97], [1.29, 0.63, 51.78], [0.47, 3.13, 51.77], [7.85, 1.47, 50.59], [2.11, 2.31, 47.98], [1.29, 0.64, 46.8], [0.47, 3.14, 46.78], [7.85, 1.47, 45.61], [2.11, 2.31, 43.1], [1.29, 0.64, 41.92], [0.47, 3.14, 41.9], [7.85, 1.47, 40.73], [2.11, 2.31, 38.22], [1.29, 0.64, 37.04], [0.47, 3.14, 37.03], [7.85, 1.47, 35.85], [2.08, 2.36, 33.21], [1.27, 0.65, 32.08], [0.45, 3.15, 31.95], [7.83, 1.46, 30.86], [3.75, 5.63, 52.97], [2.93, 3.96, 51.78], [2.11, 6.46, 51.77], [1.29, 4.79, 50.59], [3.75, 5.64, 47.98], [2.93, 3.97, 46.8], [2.11, 6.47, 46.78], [1.29, 4.8, 45.61], [3.75, 5.64, 43.1], [2.93, 3.97, 41.92], [2.11, 6.47, 41.9], [1.29, 4.8, 40.73], [3.75, 5.64, 38.22], [2.93, 3.97, 37.04], [2.11, 6.47, 37.03], [1.29, 4.8, 35.85], [3.74, 5.58, 33.22], [2.91, 3.96, 31.97], [2.11, 6.46, 32.05], [1.28, 4.83, 30.76], [0.47, 7.29, 52.97], [7.85, 5.63, 51.78], [7.03, 8.12, 51.77], [6.21, 6.46, 50.59], [0.47, 7.3, 47.98], [7.85, 5.64, 46.8], [7.03, 8.13, 46.78], [6.21, 6.47, 45.61], [0.47, 7.3, 43.1], [7.85, 5.64, 41.92], [7.03, 8.13, 41.9], [6.21, 6.47, 40.73], [0.47, 7.3, 38.22], [7.85, 5.64, 37.04], [7.03, 8.13, 37.03], [6.21, 6.47, 35.85], [0.45, 7.28, 33.24], [7.83, 5.66, 32.0], [7.02, 8.14, 32.06], [6.18, 6.5, 30.85]], "relaxed_positions_A": [[3.09, 5.42, 7.51], [2.35, 2.66, 7.69], [1.26, 4.36, 7.52], [4.95, 4.16, 7.82], [5.38, 6.03, 8.73], [7.08, 3.83, 8.73], [5.21, 1.3, 9.27], [2.62, 8.1, 9.52], [3.25, 6.17, 9.48], [7.19, 1.91, 9.58], [7.24, 5.92, 9.64], [3.1, 1.83, 9.43], [3.98, 3.89, 9.72], [1.12, 5.33, 9.51], [7.49, 8.0, 10.09], [0.99, 1.92, 10.26], [1.2, 8.31, 11.25], [5.25, 0.14, 11.24], [6.73, 5.25, 11.58], [6.45, 1.98, 11.61], [3.69, 6.0, 11.57], [3.46, 1.42, 11.62], [4.79, 4.1, 11.84], [0.74, 4.08, 11.97], [0.89, 6.05, 12.89], [2.62, 3.88, 13.08], [0.85, 1.2, 13.23], [6.38, 8.03, 13.36], [7.02, 6.02, 13.63], [2.92, 1.86, 13.64], [2.93, 6.02, 13.64], [7.02, 1.86, 13.64], [7.67, 3.87, 13.91], [4.99, 5.37, 14.04], [3.16, 8.03, 14.3], [4.95, 1.94, 14.36], [5.1, 8.31, 15.44], [1.01, 8.31, 15.45], [2.39, 5.37, 15.64], [2.08, 1.94, 15.66], [7.62, 6.1, 15.7], [7.3, 1.2, 15.73], [0.49, 4.15, 15.92], [4.6, 4.15, 15.93], [4.75, 6.1, 17.01], [6.54, 3.87, 17.07], [4.7, 1.2, 17.32], [2.03, 8.03, 17.45], [2.67, 6.02, 17.73], [6.77, 1.86, 17.73], [6.78, 6.02, 17.73], [2.67, 1.86, 17.73], [3.32, 3.87, 18.01], [0.64, 5.37, 18.14], [7.01, 8.03, 18.39], [0.6, 1.94, 18.45], [0.75, 8.31, 19.53], [4.86, 8.31, 19.54], [6.24, 5.37, 19.73], [5.93, 1.94, 19.76], [3.27, 6.1, 19.79], [2.95, 1.2, 19.82], [4.34, 4.15, 20.01], [0.25, 4.15, 20.02], [0.4, 6.1, 21.1], [2.19, 3.87, 21.16], [0.35, 1.2, 21.41], [5.88, 8.03, 21.54], [6.52, 6.02, 21.82], [2.42, 1.86, 21.82], [2.43, 6.02, 21.82], [6.52, 1.86, 21.82], [7.17, 3.87, 22.1], [4.49, 5.37, 22.23], [2.72, 8.04, 22.38], [4.46, 1.88, 22.57], [4.6, 8.24, 23.5], [0.56, 8.27, 23.62], [1.87, 5.57, 23.83], [1.64, 1.85, 23.88], [7.1, 6.14, 23.85], [6.82, 1.1, 23.87], [0.11, 4.3, 24.2], [4.18, 4.15, 24.22], [4.37, 6.07, 25.2], [6.05, 3.83, 25.4], [4.24, 1.15, 25.85], [1.41, 8.05, 25.71], [2.26, 5.98, 26.01], [6.32, 1.75, 25.81], [6.37, 6.05, 25.88], [2.11, 2.0, 25.95], [2.75, 3.93, 25.93], [0.15, 5.45, 26.2], [6.49, 7.98, 26.7], [8.18, 1.86, 26.73], [0.41, 8.3, 27.61], [4.12, 0.18, 27.87], [3.01, 6.79, 27.75], [2.3, 1.27, 27.92], [5.35, 0.64, 52.91], [4.53, 7.29, 51.72], [3.71, 1.47, 51.7], [2.89, 8.12, 50.53], [5.35, 0.64, 47.91], [4.53, 7.3, 46.73], [3.71, 1.47, 46.72], [2.89, 8.13, 45.54], [5.35, 0.64, 43.03], [4.53, 7.3, 41.86], [3.71, 1.47, 41.84], [2.89, 8.13, 40.66], [5.35, 0.64, 38.16], [4.53, 7.3, 36.98], [3.71, 1.47, 36.96], [2.89, 8.13, 35.79], [5.36, 0.65, 33.28], [4.54, 7.28, 32.13], [3.71, 1.48, 32.1], [2.88, 8.13, 30.97], [6.99, 3.96, 52.91], [6.17, 2.3, 51.72], [5.35, 4.8, 51.7], [4.53, 3.13, 50.53], [6.99, 3.97, 47.91], [6.17, 2.31, 46.73], [5.35, 4.8, 46.72], [4.53, 3.14, 45.54], [6.99, 3.97, 43.03], [6.17, 2.31, 41.86], [5.35, 4.8, 41.84], [4.53, 3.14, 40.66], [6.99, 3.97, 38.16], [6.17, 2.31, 36.98], [5.35, 4.8, 36.96], [4.53, 3.14, 35.79], [6.99, 3.98, 33.2], [6.18, 2.3, 32.06], [5.35, 4.79, 31.99], [4.53, 3.1, 30.83], [2.07, 2.3, 52.91], [1.25, 0.63, 51.72], [0.43, 3.13, 51.7], [7.81, 1.47, 50.53], [2.07, 2.31, 47.91], [1.25, 0.64, 46.73], [0.43, 3.14, 46.72], [7.81, 1.48, 45.54], [2.07, 2.31, 43.03], [1.25, 0.64, 41.86], [0.43, 3.14, 41.84], [7.81, 1.48, 40.66], [2.07, 2.31, 38.16], [1.25, 0.64, 36.98], [0.43, 3.14, 36.96], [7.81, 1.48, 35.79], [2.06, 2.35, 33.23], [1.23, 0.66, 32.11], [0.43, 3.16, 31.98], [7.8, 1.47, 30.88], [3.71, 5.63, 52.91], [2.89, 3.96, 51.72], [2.07, 6.46, 51.7], [1.25, 4.8, 50.53], [3.71, 5.64, 47.91], [2.89, 3.97, 46.73], [2.07, 6.47, 46.72], [1.25, 4.8, 45.54], [3.71, 5.64, 43.03], [2.89, 3.97, 41.86], [2.07, 6.47, 41.84], [1.25, 4.8, 40.66], [3.71, 5.64, 38.16], [2.89, 3.97, 36.98], [2.07, 6.47, 36.96], [1.25, 4.8, 35.79], [3.71, 5.59, 33.23], [2.89, 3.97, 31.99], [2.06, 6.46, 32.09], [1.25, 4.83, 30.79], [0.43, 7.29, 52.91], [7.81, 5.63, 51.72], [6.99, 8.12, 51.7], [6.17, 6.46, 50.53], [0.43, 7.3, 47.91], [7.81, 5.64, 46.73], [6.99, 8.13, 46.72], [6.17, 6.47, 45.54], [0.43, 7.3, 43.03], [7.81, 5.64, 41.86], [6.99, 8.13, 41.84], [6.17, 6.47, 40.66], [0.43, 7.3, 38.16], [7.81, 5.64, 36.98], [6.99, 8.13, 36.96], [6.17, 6.47, 35.79], [0.4, 7.28, 33.26], [7.79, 5.66, 32.03], [6.98, 8.13, 32.05], [6.15, 6.49, 30.86]], "largest_force_eV_per_A": 0.067}, "notes_on_the_results": {"warnings": ["BiInO₃'s bare levels, and so the dipole, are those of its partly filled plane, and may be far from a real surface's. So may the line-up, where the crystals hardly bond.", "r²SCAN all but closes SnO's gap, so its edges are less sure.", "The joined cell has next to no gap in r²SCAN, so the offsets depend on how the states there are filled.", "The comparison with measurements had no search of the whole zone, and took every spin–orbit shift from r²SCAN, so it doesn't test how the edges of BiInO₃ and SnO are found here."]}, "run_times": ["structure search with the learned potential PET-MAD and D3 (200 atoms): 621 s on 16 vCPUs (AMD EPYC).", "r²SCAN+rVV10 potentials and edges of a bulk crystal in our DFT code, 2 runs (4 to 20 atoms): 7 to 10 s each on 16 vCPUs (AMD EPYC, Intel Xeon).", "HSE06 band edges of a bulk crystal in our DFT code (20 atoms): 13 s on 60 vCPUs (AMD EPYC).", "HSE06 band edges of a bulk crystal in our DFT code (4 atoms): 8 s on 16 vCPUs (AMD EPYC).", "r²SCAN+rVV10 relaxation of a slab in our DFT code, 7 runs (100 to 200 atoms): 51 to 623 s each on 16 vCPUs (AMD EPYC, Intel Xeon).", "r²SCAN+rVV10 single point of a slab in our DFT code, 3 runs (200 atoms): 217 to 364 s each on 60 vCPUs (AMD EPYC, Intel Xeon).", "r²SCAN+rVV10 single point of a slab in our DFT code, 4 runs (100 atoms): 106 to 212 s each on 16 vCPUs (Intel Xeon).", "HSE06 band edges of BiInO₃, at listed points and over the zone, in our DFT code (20 atoms): 39 s on 16 vCPUs (Intel Xeon).", "HSE06 band edges of BiInO₃ over the zone, without and with spin–orbit coupling, each started from r²SCAN, in our DFT code (20 atoms): 426 s on 16 vCPUs (Intel Xeon).", "HSE06 band edges of SnO, at listed points and over the zone, in our DFT code (4 atoms): 9 s on 16 vCPUs (AMD EPYC).", "HSE06 band edges of SnO over the zone, without and with spin–orbit coupling, each started from r²SCAN, in our DFT code (4 atoms): 87 s on 16 vCPUs (Intel Xeon)."]}